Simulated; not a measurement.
{"property": "nucleation of a metal on a surface: a small cluster, flat against heaped", "metal": "Ag", "atoms": 5, "substrate": "Al(111)", "series": ["Ag clusters on Al(111), by the number of atoms", "Clusters of 5 atoms on Al(111), by the metal", "Clusters of 5 Ag atoms, by the substrate"], "slab": "The slab was cut from the bulk crystal, and its lowest 32 atoms are held. Its cell has 64 atoms.", "method": "Plane-wave PAW DFT, with a dipole correction, a 3×3 k-mesh and 0.15 eV of Gaussian smearing, from which the energies are extrapolated to none. r²SCAN+rVV10 (cutoff 450 eV) chose the structures. RPBE (420 eV) and PBEsol (420 eV) relaxed those again wherever they give a value, with no wider search. Each of these has its own lattice constant. In the DFT code each final energy had a search for lower electronic states with collinear spins, which doesn't try every magnetic order. There is no spin–orbit, zero-point or thermal term, and no vibrations were calculated. The free atom is in each method's lowest state, which needn't be the real atom's.", "search": "The learned potentials PET-MAD-S v1.6.0 and PET-OMat-S v1.0.0 (with D3) relaxed 200 random, grown and altered starts, and any that split or came within 4.3 Å of its periodic image was dropped. r²SCAN+rVV10 at 450 eV on a 2×2 k-mesh shifted off Γ began to relax 22 of their low structures, and went on with 6, of which 2 had the full settings. A potential also chose some of the relaxations' steps, but every structure here ends on DFT's own forces (at most 0.06 eV/Å, or 0.08 in the other relaxed methods).", "definitions": "A cluster is heaped if an atom sits on top of others, or stands over 1.2 Å above one and clearly further from the slab, so an upright one counts. Any other is called flat, and can be tilted, puckered or even three-dimensional. Either may be a saddle. One under which a bond of the slab has parted counts apart, as reacted. Reactions, alloying and defects weren't searched for. But for their difference, the energies are of the lower of flat and heaped, and a positive binding is a gain.", "known_errors": "This method missed our own marks against measurements. In r²SCAN+rVV10, dimers' binding on metals had a median error of 47% (0.09 eV; always guessing the measured median gives 34%), too strong in 6 of 14, with the right sign in 10 of 11 changes over 0.1 eV. Lone atoms' binding, nearly all on metals, had a median error of 26% (0.53 eV; always guessing the measured median gives 15%), too strong in 21 of 26, with the right sign in 48 of 62 changes over 0.1 eV. Whether the flat cluster of six is the lower gave the observed wetting in 50 of 59 pairs, and wrongly said 'wets' in 9 and 'does not wet' in 0, while guessing that metals alone are wetted gets 50. No nitride, silica or passivated face was among these. A search of twice the effort from another seed, on 25 random pairs of this sort, ended over 0.1 eV lower for 8 of 129 structures and as much higher for 1 (by at most 1.2 eV, or 11% of that one's binding against free atoms). It found 6 forms that the first hadn't, and missed 3. With a denser mesh (and a metal one layer thicker) or a wider sheet, the binding per atom of 12 clusters of four against free atoms moved by at most 0.09 eV (2%). Heaped less flat moved by at most 0.11 eV (10% of its mean size), but for one case whose new search missed the lowest heap, by 2.0 eV.", "energies_eV": {"heaped less flat, for the whole cluster (positive if flat is lower)": {"r²SCAN+rVV10": 0.46, "RPBE": 0.39, "PBEsol": 0.58}, "binding per atom, against lone adatoms": {"r²SCAN+rVV10": 0.36, "RPBE": 0.19, "PBEsol": 0.33}, "binding of the last atom, against a lone adatom": {"r²SCAN+rVV10": 0.57, "RPBE": 0.3, "PBEsol": 0.51}, "energy per atom over the bulk metal": {"r²SCAN+rVV10": 0.42, "RPBE": 0.07, "PBEsol": 0.25}, "binding per atom, against free atoms": {"r²SCAN+rVV10": 2.75, "RPBE": 1.95, "PBEsol": 2.84}, "binding against two clusters, of 3 and 2 atoms": {"r²SCAN+rVV10": 0.67, "RPBE": 0.32, "PBEsol": 0.6}}, "agreement_on_the_sign": {"heaped less flat, for the whole cluster (positive if flat is lower)": "all 3 methods agree", "binding per atom, against lone adatoms": "all 3 methods agree"}, "structures_in_r²SCAN+rVV10": {"surface_cell_ang": [[11.28, 0.0], [5.64, 9.77]], "flat": {"shape": "planar", "raised_atoms": 0, "distances_between_neighbours_ang": [2.81, 2.81, 2.81, 2.81, 2.81, 2.84, 2.84], "each_atom's_nearest_in_the_slab_ang": ["Al 2.63, Al 2.67, Al 2.70", "Al 2.63, Al 2.64, Al 2.65", "Al 2.63, Al 2.67, Al 2.70", "Al 2.70, Al 2.70, Al 2.77", "Al 2.63, Al 2.64, Al 2.65"], "heights_over_the_clean_slab's_highest_atom_but_H_ang": [2.06, 2.04, 2.06, 2.12, 2.04], "largest_move_of_a_slab_atom_but_H_ang": 0.1, "atoms'_Hirshfeld_moments_muB": [0.0, 0.0, 0.0, 0.0, 0.0], "moment_of_the_cell_muB": 0.0, "work_function_eV": 4.09, "binding_within_the_cluster_lifted_off_and_frozen_eV": 6.73, "binding_of_that_frozen_cluster_to_the_slab_eV": 7.05, "distance_to_its_periodic_image_ang": 5.7, "atoms_from_its_middle_ang": ["Ag -0.57 -1.95 -0.01", "Ag 2.24 -1.95 -0.02", "Ag -1.97 0.48 -0.01", "Ag 0.86 0.50 0.06", "Ag -0.56 2.91 -0.02"], "nearest_slab_atoms_ang": ["Al -0.55 4.62 -2.02", "Al 3.73 -2.79 -2.02", "Al -3.45 -0.35 -2.01", "Al -2.03 -2.81 -2.01", "Al 2.35 -0.27 -2.06", "Al 0.94 2.17 -2.06", "Al 0.84 -2.86 -2.08", "Al -2.05 2.16 -2.08", "Al -0.57 -0.33 -2.17"]}, "heaped": {"shape": "three-dimensional", "raised_atoms": 1, "distances_between_neighbours_ang": [2.75, 2.75, 2.75, 2.75, 2.86, 2.86, 2.93, 2.93], "each_atom's_nearest_in_the_slab_ang": ["Al 2.63, Al 2.64, Al 2.69", "Al 2.63, Al 2.64, Al 2.68", "Al 4.28", "Al 2.63, Al 2.64, Al 2.69", "Al 2.63, Al 2.64, Al 2.68"], "heights_over_the_clean_slab's_highest_atom_but_H_ang": [2.07, 2.07, 3.91, 2.07, 2.07], "largest_move_of_a_slab_atom_but_H_ang": 0.12, "atoms'_Hirshfeld_moments_muB": [0.0, 0.0, 0.0, 0.0, 0.0], "moment_of_the_cell_muB": 0.0, "work_function_eV": 4.05, "binding_within_the_cluster_lifted_off_and_frozen_eV": 6.21, "binding_of_that_frozen_cluster_to_the_slab_eV": 7.1, "distance_to_its_periodic_image_ang": 7.4, "atoms_from_its_middle_ang": ["Ag 1.98 0.50 -0.37", "Ag -0.55 1.97 -0.37", "Ag 0.00 0.00 1.47", "Ag 0.55 -1.97 -0.37", "Ag -1.98 -0.50 -0.37"], "nearest_slab_atoms_ang": ["Al -0.73 -1.26 -2.55", "Al 0.73 1.26 -2.55", "Al -3.58 -1.24 -2.34", "Al -0.71 3.72 -2.35", "Al 0.71 -3.71 -2.36", "Al 3.56 1.24 -2.36", "Al -2.19 1.27 -2.37", "Al 2.17 -1.25 -2.39"]}}, "lone_adatom": {"binding_against_the_free_atom_eV": {"r²SCAN+rVV10": 2.39, "RPBE": 1.76, "PBEsol": 2.5}, "in_r²SCAN+rVV10": {"each_atom's_nearest_in_the_slab_ang": ["Al 2.58, Al 2.58, Al 2.58"], "heights_over_the_clean_slab's_highest_atom_but_H_ang": [1.95], "largest_move_of_a_slab_atom_but_H_ang": 0.09, "atoms'_Hirshfeld_moments_muB": [0.0], "moment_of_the_cell_muB": 0.0, "work_function_eV": 4.0}}, "free_atom's_unpaired_electrons": {"r²SCAN+rVV10": 1.0, "RPBE": 1.0, "PBEsol": 1.0}, "bulk_metal_cohesive_energy_eV": {"r²SCAN+rVV10": 3.17, "RPBE": 2.02, "PBEsol": 3.09}, "clean_slab_in_r²SCAN+rVV10": {"work_function_eV": 4.14}, "other_runs": "Those of the lone adatom, the clean slab and the other references are in this pair's record of two atoms, and each smaller cluster's in its own.", "run_times": ["search for a cluster's structures on the learned potential PET-MAD-S v1.6.0 (69 atoms): 468 s on 8 vCPUs (AMD EPYC).", "search for a cluster's structures on the learned potential PET-OMat-S v1.0.0 (69 atoms): 199 s on 8 vCPUs (AMD EPYC).", "r²SCAN+rVV10 points of a first look at a cluster (first steps chosen on PET-MAD-S v1.6.0, corrected to them), in the DFT code, 13 runs (69 atoms): 53 to 114 s each on 8 vCPUs (AMD EPYC 9755, Intel Xeon).", "r²SCAN+rVV10 points of a first look at a cluster (first steps chosen on PET-OMat-S v1.0.0, corrected to them), in the DFT code, 9 runs (69 atoms): 57 to 132 s each on 8 vCPUs (AMD EPYC 9755, Intel Xeon).", "r²SCAN+rVV10 points that relax a cluster, with the search for lower states (first steps chosen on PET-OMat-S v1.0.0, corrected to them), in the DFT code (69 atoms): 142 s on 16 vCPUs (AMD EPYC).", "r²SCAN+rVV10 points that relax a cluster, with the search for lower states (first steps chosen on PET-MAD-S v1.6.0, corrected to them), in the DFT code (69 atoms): 184 s on 16 vCPUs (AMD EPYC).", "RPBE points that relax a cluster, with the search for lower states (first steps chosen on PET-OMat-S v1.0.0, corrected to them), in the DFT code (69 atoms): 331 s on 16 vCPUs (Intel Xeon).", "PBEsol points that relax a cluster, with the search for lower states (first steps chosen on PET-OMat-S v1.0.0, corrected to them), in the DFT code (69 atoms): 98 s on 16 vCPUs (Intel Xeon).", "r²SCAN+rVV10 single points of a cluster lifted off its slab, with the search for lower states, in the DFT code, 2 runs (5 atoms): 88 to 192 s each on 8 vCPUs (Intel Xeon).", "RPBE points that relax a cluster, with the search for lower states (first steps chosen on PET-MAD-S v1.6.0, corrected to them), in the DFT code (69 atoms): 89 s on 16 vCPUs (AMD EPYC).", "PBEsol points that relax a cluster, with the search for lower states (first steps chosen on PET-MAD-S v1.6.0, corrected to them), in the DFT code (69 atoms): 86 s on 16 vCPUs (AMD EPYC)."]}